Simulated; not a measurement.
{"series": "Adsorption of oxidants on Cu(100), with half a layer of Cl in fourfold hollows (c(2×2))", "what_changes": "the oxidant", "about": "These values are gathered from the members' own records, and the series may have further members that aren't given here. A pair of members is compared in the methods that have both. The methods disagree on it if two put it in opposite orders, each by more than any stated margin, and it's otherwise too close to tell if one is within that margin. Signs are counted likewise. A percentage is null where the mean size is within the margin. Agreement between methods doesn't show that they're right.", "quantities": [{"quantity": "adsorption energy, in eV", "methods_and_checks": ["Plane-wave PAW DFT, with one adsorbate in a periodic slab's cell. A learned potential proposed the poses, r²SCAN+rVV10 relaxed the best, and the other functionals took its lowest structure, which they relaxed again on metals and left as it was elsewhere, so another form may be lower in them. Each value is for the lowest structure found in which the adsorbate stays whole, counted from the clean slab and the free adsorbate, and is negative for binding. A member that reacted in every start, or in effect in its lowest structure, is missing. Reactions weren't searched for and no barrier was calculated, so a member with no remark on a lower product may be only metastable too. Members can also differ in their cell, as each one's coverage shows, and unlike surfaces in their slab's thickness and in how fully they're ended."], "members": [{"member": "H2O", "note": "1.0 per nm²; no bond to the surface; its class is unchecked against measurements", "r²SCAN+rVV10": -0.17, "rev-vdW-DF2": -0.14, "vdW-DF2": -0.17}, {"member": "O2", "note": "1.0 per nm²; no bond to the surface; its class is unchecked against measurements", "r²SCAN+rVV10": -0.12, "rev-vdW-DF2": -0.1, "vdW-DF2": -0.13}, {"member": "O3", "note": "1.0 per nm²; O bonded to the surface's Cu at 1.94 Å, with 2 Cu–Cl bonds of the slab opened; the search also met a lower product of a reaction, at -1.50 eV in r²SCAN+rVV10; its class is unchecked against measurements", "r²SCAN+rVV10": -0.68, "rev-vdW-DF2": -0.54, "vdW-DF2": -0.88}], "agreement": {"margin": 0.05, "all methods": {"on_each_member's_sign": {"agree": 3, "disagree": 0}, "on_each_pair's_order": {"agree": 2, "disagree": 0, "too_close_to_tell": 1}}, "rev-vdW-DF2 against r²SCAN+rVV10": {"on_each_member's_sign": {"agree": 3, "disagree": 0}, "on_each_pair's_order": {"agree": 2, "disagree": 0, "too_close_to_tell": 1}, "mean_difference": 0.0633, "mean_absolute_difference_as_percent_of_the_mean_size": 19.6, "mean_absolute_difference_in_changes_between_members_as_percent_of_their_mean_size": 21.4}, "vdW-DF2 against r²SCAN+rVV10": {"on_each_member's_sign": {"agree": 3, "disagree": 0}, "on_each_pair's_order": {"agree": 2, "disagree": 0, "too_close_to_tell": 1}, "mean_difference": -0.07, "mean_absolute_difference_as_percent_of_the_mean_size": 21.6, "mean_absolute_difference_in_changes_between_members_as_percent_of_their_mean_size": 35.7}}}]}